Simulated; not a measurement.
{"formula": "Zn4B6O12Te", "space_group": "I-43m", "property": "Bader charges", "method": {"name": "r²SCAN, with Bader's analysis of the density", "program": "our DFT code", "known_error": "In our tests on over 100 crystals, our DFT code's and VASP's mean charges of an element differed by 0.01 e in the median, and by about 0.3 e at most, in perchlorates, where our DFT code's match a calculation with all the electrons."}, "notes": ["A Bader charge is not an oxidation state: in a salt it's usually smaller, and in an alloy it also counts how the atoms share the space.", "Our own script averages the atoms' charges, and gives any maximum of the density on a bond between two like atoms of a non-metal or metalloid to those atoms.", "The values leave out spin–orbit coupling.", "The remaining notes are on the crystal's structure and ground state.", "The gap in r²SCAN is typically 20 to 30% too narrow, by our tests.", "With spin–orbit coupling a gap in r²SCAN is usually too narrow, so it needn't be nearer the real one than the gap without."], "structure": {"cell": {"a": 7.751}, "sites": [["Zn", "8c", 0.1872, 0.1872, 0.1872], ["B", "12d", 0.25, 0.5, 0], ["O", "24g", 0.145, 0.145, 0.4334], ["Te", "2a", 0, 0, 0]], "relaxed_in": "r²SCAN", "starting_structure": "a guess, made by putting other elements into another crystal's structure, and relaxing or resizing it with learned potentials"}, "values": {"mean_charges_e": {"Zn": 1.2, "B": 2.45, "O": -1.57, "Te": -0.59}, "mean_basin_volumes_Å3": {"Zn": 10.7, "B": 1.2, "O": 12.3, "Te": 35.7}}, "ground_state": {"method": "r²SCAN", "program": "our DFT code", "energy_above_hull_meV_per_atom": 1, "magnetic_order": "none"}, "run_times": {"this_property": ["Our DFT code, r²SCAN single point with Bader charges (23 atoms, 6×6×6 k-mesh): 52 s on 4 vCPUs (AMD EPYC)."]}}